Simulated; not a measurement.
{"formula": "Hf2Zr3Ga3", "space_group": "P6_3/mcm", "property": "orbital make-up of the electronic states", "method": {"name": "r²SCAN, with Löwdin's projections of the states", "program": "our DFT code", "known_error": "In our tests on 61 crystals, our DFT code and VASP agreed within 0.05 eV on a centre and 1 point on a share nine times in ten, but another choice of orbitals often changes a share by 10 to 60% of itself, and typically moves a centre by 0.1 eV, or by 0.3 for an early metal's d and 0.7 for a metal's p."}, "notes": ["Our DFT code projects the states on free atoms' orbitals, made orthogonal by Löwdin's method, and our own script averages over energy, so counts and shares are approximate.", "A shell's centre is the mean energy of the middle 80% of its filled states, over all its element's atoms, and its marks are the means around their 10% and 90% points. Its count includes its share of the bonds, so a formally empty shell has one too.", "Energies are from the Fermi level, and states are counted down to −17 eV. A shell may have gaps between its marks, so its centre is a mean and needn't be a level. Weight in a distant band can pull a mark far out, and the centre too.", "Densities of states are of both spins, and are converged to about 5%, except beside narrow peaks and in dips. Those at the Fermi level are averaged over about 0.1 eV, so beside a steep edge they take in its tail.", "The rest of the states lies in shells that aren't named, such as most elements' outer s, or in no orbital, as between the atoms. Most metals' empty p shells aren't projected on, so their neighbours' counts and shares take in part of that weight.", "These states are calculated without spin–orbit coupling, which would split Hf 5d."], "caution": "The crystal's structure or ground state is in some doubt; see the notes after the results.", "structure": {"cell": {"a": 8.032, "c": 5.747}, "sites": [["Hf", "4d", "1/3", "2/3", 0], ["Zr", "6g", 0.2443, 0, 0.25], ["Ga", "6g", 0.6067, 0, 0.25]], "relaxed_in": "r²SCAN", "starting_structure": "a guess, made by putting other elements into another crystal's structure, and relaxing or resizing it with learned potentials"}, "values": {"filled_shells": {"Hf 5d": {"electrons_per_atom": 3.0, "centre_eV": -1.77, "lower_mark_eV": -5.4, "upper_mark_eV": -0.3}, "Zr 4d": {"electrons_per_atom": 2.9, "centre_eV": -1.26, "lower_mark_eV": -4.3, "upper_mark_eV": -0.2}, "Ga 4s": {"electrons_per_atom": 1.1, "centre_eV": -6.37, "lower_mark_eV": -7.8, "upper_mark_eV": -3.4}, "Ga 4p": {"electrons_per_atom": 2.5, "centre_eV": -1.88, "lower_mark_eV": -4.6, "upper_mark_eV": -0.5}}, "states_at_the_fermi_level_per_eV_per_atom": 0.76, "mean_states_per_eV_per_atom_in_ranges_from_the_fermi_level": {"−1.5 to 0 eV": 1.13, "−0.3 to 0 eV": 0.85, "0 to 0.3 eV": 0.52, "0 to 1.5 eV": 0.67}, "shares_at_the_fermi_level_percent": {"Zr 4d": 56, "Hf 5d": 33, "Ga 4p": 7, "the rest": 3}, "states_at_the_fermi_level_per_eV_per_atom_of_its_element": {"Hf 5d": 1.0, "Zr 4d": 1.14, "Ga 4s": 0.007, "Ga 4p": 0.14}}, "ground_state": {"method": "r²SCAN", "program": "our DFT code", "energy_above_hull_meV_per_atom": 0, "magnetic_order": "antiferromagnetic", "kind_of_order_is_decided_in_this_method": false}, "notes_on_the_results": {"notes": ["Within 1.5 eV of the Fermi level the density of states, per eV and atom and averaged over about 0.1 eV, is highest (1.74) at −0.85 eV. It stays above half of that from −1.43 to −0.23 eV. Within 1.5 eV of the Fermi level it is lowest (0.34) at +0.40 eV.", "The remaining notes are on the crystal's structure and ground state.", "The magnetic order is undecided, since the lowest states are too close to rank with confidence. DFT often gives a metal weak moments that the real one lacks, so this one's may not be real."]}, "run_times": {"this_property": ["Our DFT code, r²SCAN single point with density of states (16 atoms, 150 k-points, 1,200-point k-mesh for the density of states, spin-polarised): 2.7 min on 16 vCPUs (AMD EPYC)."]}}